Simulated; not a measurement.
{"series": "Core-level shifts of the host's atoms around a guest on a site of Al in zinc-blende AlAs", "what_changes": "the guest and the charge, and with them at times the shape or the kind of site", "about": "These values are gathered from the members' own records, and the series may have further members that aren't given here. A pair of members is compared in the methods that have both. The methods disagree on it if two put it in opposite orders, each by more than any stated margin, and it's otherwise too close to tell if one is within that margin. Signs are counted likewise. A percentage is null where the mean size is within the margin. Agreement between methods doesn't show that they're right.", "quantities": [{"quantity": "the As 3d shift of any As that is bonded to H, or else of the defect's own As, or else of the one whose bonds it changes most, or if our count of bonds finds none, of the one within 5.5 Å that has the largest initial-state shift, against its own site in the perfect crystal (or, if it's on none, the mean of the sites), in eV", "methods_and_checks": ["Each is a ΔSCF shift in VASP, with a whole core hole, on r²SCAN's structure in a cell of 216 sites, and is positive for a higher binding energy. A small v is a vacancy. This method missed its lab check: r²SCAN's shifts of hosts' atoms were a mean 56% off those measured for the same bonds at surfaces, at interfaces and in films, mostly too large at charged defects and too small at neutral ones, and its shifts of guests were 89% off. That of Si–H in silicon had the wrong sign, and no metal's line was checked. This PAW file for As freezes the shallow 3d shell that holds the hole, which can put its shifts off, above all beside O or F. With one k-point, atoms that should be alike beside a deep defect in silicon can differ in their places and shifts, and the most shifted of them is the one given. This host has shown the same error."], "members": [{"member": "Be_Al(-1)", "note": "The As is on or near a site of its own, 2.3 Å from the nearest part of the defect, and has 1 Be at 2.31 Å and 3 Al at 2.45 Å.", "r²SCAN": -0.57, "HSE06": -0.57, "PBEsol": -0.52}, {"member": "Cu_Al(-2)", "note": "The As is on or near a site of its own, 2.4 Å from the nearest part of the defect, and has 1 Cu at 2.39 Å and 3 Al at 2.41 Å.", "r²SCAN": -1.19, "HSE06": -1.21, "PBEsol": -1.09}, {"member": "Ge_Al(+1)", "note": "The As is on or near a site of its own, 2.5 Å from the nearest part of the defect, and has 1 Ge at 2.46 Å and 3 Al at 2.49 Å.", "r²SCAN": 0.72, "HSE06": 0.74, "PBEsol": 0.66}, {"member": "Sc_Al(0)", "note": "The As is on or near a site of its own, 2.6 Å from the nearest part of the defect, and has 3 Al at 2.44 to 2.45 Å and 1 Sc at 2.60 Å.", "r²SCAN": -0.23, "HSE06": -0.22, "PBEsol": -0.22}, {"member": "Si_Al(+1)", "note": "The As is on or near a site of its own, 2.4 Å from the nearest part of the defect, and has 1 Si at 2.40 Å and 3 Al at 2.50 Å.", "r²SCAN": 0.76, "HSE06": 0.76, "PBEsol": 0.69}, {"member": "Sn_Al(+1)", "note": "The As is on or near a site of its own, 2.6 Å from the nearest part of the defect, and has 3 Al at 2.47 Å and 1 Sn at 2.60 Å.", "r²SCAN": 0.64, "HSE06": 0.64, "PBEsol": 0.58}, {"member": "Ti_Al(+1)", "note": "The As is on or near a site of its own, 2.5 Å from the nearest part of the defect, and has 1 Ti at 2.47 Å and 3 Al at 2.49 to 2.50 Å.", "r²SCAN": 0.35, "HSE06": 0.39, "PBEsol": 0.31}, {"member": "Zn_Al(-1)", "note": "The As is on or near a site of its own, 2.5 Å from the nearest part of the defect, and has 3 Al at 2.43 Å and 1 Zn at 2.46 Å.", "r²SCAN": -0.64, "HSE06": -0.64, "PBEsol": -0.58}], "agreement": {"margin": 0.1, "all methods": {"on_each_member's_sign": {"agree": 8, "disagree": 0}, "on_each_pair's_order": {"agree": 25, "disagree": 0, "too_close_to_tell": 3}}, "HSE06 against r²SCAN": {"on_each_member's_sign": {"agree": 8, "disagree": 0}, "on_each_pair's_order": {"agree": 25, "disagree": 0, "too_close_to_tell": 3}, "mean_difference": 0.00625, "mean_absolute_difference_as_percent_of_the_mean_size": 1.8, "mean_absolute_difference_in_changes_between_members_as_percent_of_their_mean_size": 2.2}, "PBEsol against r²SCAN": {"on_each_member's_sign": {"agree": 8, "disagree": 0}, "on_each_pair's_order": {"agree": 25, "disagree": 0, "too_close_to_tell": 3}, "mean_difference": -0.00125, "mean_absolute_difference_as_percent_of_the_mean_size": 8.8, "mean_absolute_difference_in_changes_between_members_as_percent_of_their_mean_size": 8.8}}}, {"quantity": "the Al 2p shift of the defect's own Al, or else of the one whose bonds it changes most, or if our count of bonds finds none, of the one within 5.5 Å that has the largest initial-state shift, against its own site in the perfect crystal (or, if it's on none, the mean of the sites), in eV", "methods_and_checks": ["Each is a ΔSCF shift in VASP, with a whole core hole, on r²SCAN's structure in a cell of 216 sites, and is positive for a higher binding energy. A small v is a vacancy. This method missed its lab check: r²SCAN's shifts of hosts' atoms were a mean 56% off those measured for the same bonds at surfaces, at interfaces and in films, mostly too large at charged defects and too small at neutral ones, and its shifts of guests were 89% off. That of Si–H in silicon had the wrong sign, and no metal's line was checked. In our tests on a few gas molecules, the frozen core of this PAW file for Al put two Al 2p shifts a mean 0.15 eV (12%) off all-electron ΔSCF's in PySCF. With one k-point, atoms that should be alike beside a deep defect in silicon can differ in their places and shifts, and the most shifted of them is the one given. This host has shown the same error."], "members": [{"member": "Be_Al(-1)", "note": "The Al is on or near a site of its own, 4.0 Å from the nearest part of the defect, and has 4 As at 2.45 to 2.48 Å. It was chosen for its initial-state shift.", "r²SCAN": -0.36, "HSE06": -0.35, "PBEsol": -0.33}, {"member": "Cu_Al(-2)", "note": "The Al is on or near a site of its own, 4.0 Å from the nearest part of the defect, and has 4 As at 2.41 to 2.48 Å. It was chosen for its initial-state shift.", "r²SCAN": -0.75, "HSE06": -0.74, "PBEsol": -0.7}, {"member": "Ge_Al(+1)", "note": "The Al is on or near a site of its own, 4.0 Å from the nearest part of the defect, and has 4 As at 2.45 to 2.49 Å. It was chosen for its initial-state shift.", "r²SCAN": 0.33, "HSE06": 0.33, "PBEsol": 0.31}, {"member": "Sc_Al(0)", "note": "The Al is on or near a site of its own, 4.1 Å from the nearest part of the defect, and has 4 As at 2.45 to 2.46 Å. It was chosen for its initial-state shift.", "r²SCAN": 0.01, "HSE06": 0.01, "PBEsol": 0.01}, {"member": "Si_Al(+1)", "note": "The Al is on or near a site of its own, 4.0 Å from the nearest part of the defect, and has 4 As at 2.45 to 2.50 Å. It was chosen for its initial-state shift.", "r²SCAN": 0.35, "HSE06": 0.35, "PBEsol": 0.33}, {"member": "Sn_Al(+1)", "note": "The Al is on or near a site of its own, 4.1 Å from the nearest part of the defect, and has 4 As at 2.45 to 2.47 Å. It was chosen for its initial-state shift.", "r²SCAN": 0.32, "HSE06": 0.33, "PBEsol": 0.3}, {"member": "Ti_Al(+1)", "note": "The Al is on or near a site of its own, 4.0 Å from the nearest part of the defect, and has 4 As at 2.45 to 2.50 Å. It was chosen for its initial-state shift.", "r²SCAN": 0.35, "HSE06": 0.36, "PBEsol": 0.33}, {"member": "Zn_Al(-1)", "note": "The Al is on or near a site of its own, 4.0 Å from the nearest part of the defect, and has 4 As at 2.43 to 2.47 Å. It was chosen for its initial-state shift.", "r²SCAN": -0.37, "HSE06": -0.37, "PBEsol": -0.35}], "agreement": {"margin": 0.1, "all methods": {"on_each_member's_sign": {"agree": 7, "disagree": 0, "too_close_to_tell": 1}, "on_each_pair's_order": {"agree": 21, "disagree": 0, "too_close_to_tell": 7}}, "HSE06 against r²SCAN": {"on_each_member's_sign": {"agree": 7, "disagree": 0, "too_close_to_tell": 1}, "on_each_pair's_order": {"agree": 21, "disagree": 0, "too_close_to_tell": 7}, "mean_difference": 0.005, "mean_absolute_difference_as_percent_of_the_mean_size": 1.4, "mean_absolute_difference_in_changes_between_members_as_percent_of_their_mean_size": 1.2}, "PBEsol against r²SCAN": {"on_each_member's_sign": {"agree": 7, "disagree": 0, "too_close_to_tell": 1}, "on_each_pair's_order": {"agree": 21, "disagree": 0, "too_close_to_tell": 7}, "mean_difference": 0.0025, "mean_absolute_difference_as_percent_of_the_mean_size": 6.3, "mean_absolute_difference_in_changes_between_members_as_percent_of_their_mean_size": 6.4}}}]}